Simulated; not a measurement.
{"series": "The (100) films of Ru2Si (space group Pnma) with both faces ending in Ru that, as cut, lies 0.18 Å above the next layer, of Si", "what_changes": "the thickness", "about": "These values are gathered from the members' own records, and the series may have further members that aren't given here. A pair of members is compared in the methods that have both. The methods disagree on it if two put it in opposite orders, each by more than any stated margin, and it's otherwise too close to tell if one is within that margin. Signs are counted likewise. A percentage is null where the mean size is within the margin. Agreement between methods doesn't show that they're right.", "quantities": [{"quantity": "the ballistic conductance per area along [010], in 1/(fΩ m²)", "methods_and_checks": ["Plane-wave DFT in VASP, for perfect, free-standing cuts through the crystal, relaxed in r²SCAN in their shortest repeat, and scaled to each other method's lattice. PBEsol+SOC has spin–orbit coupling. Sizes are nominal. The ballistic conductance counts the open channels at 300 K, and isn't a resistivity. It hasn't been checked against measurements."], "members": [{"member": "0.44 nm, of Ru6Si4", "note": "It has moments in r²SCAN, unlike the bulk in these runs. r²SCAN tends to overestimate a metal's moments, so they may be too large or spurious. The methods differ by over half on the largest moment, which is part of their spread. In r²SCAN a start from larger moments didn't settle or gave no result.", "r²SCAN": 0.69, "PBEsol": 1.04, "RPBE": 0.859, "PBEsol+SOC": 0.999}, {"member": "0.70 nm, of Ru10Si6", "note": "It has moments in r²SCAN, unlike the bulk in these runs. r²SCAN tends to overestimate a metal's moments, so they may be too large or spurious. The methods differ by over half on the largest moment, which is part of their spread.", "r²SCAN": 0.76, "PBEsol": 0.791, "RPBE": 0.77, "PBEsol+SOC": 0.766}], "agreement": {"margin": 0.02, "all methods": {"on_each_member's_sign": {"agree": 2, "disagree": 0}, "on_each_pair's_order": {"agree": 0, "disagree": 1}}, "PBEsol against r²SCAN": {"on_each_member's_sign": {"agree": 2, "disagree": 0}, "on_each_pair's_order": {"agree": 0, "disagree": 1}, "mean_difference": 0.191, "mean_absolute_difference_as_percent_of_the_mean_size": 26.3, "mean_absolute_difference_in_changes_between_members_as_percent_of_their_mean_size": 455.7}, "RPBE against r²SCAN": {"on_each_member's_sign": {"agree": 2, "disagree": 0}, "on_each_pair's_order": {"agree": 0, "disagree": 1}, "mean_difference": 0.0895, "mean_absolute_difference_as_percent_of_the_mean_size": 12.3, "mean_absolute_difference_in_changes_between_members_as_percent_of_their_mean_size": 227.1}, "PBEsol+SOC against r²SCAN": {"on_each_member's_sign": {"agree": 2, "disagree": 0}, "on_each_pair's_order": {"agree": 0, "disagree": 1}, "mean_difference": 0.158, "mean_absolute_difference_as_percent_of_the_mean_size": 21.7, "mean_absolute_difference_in_changes_between_members_as_percent_of_their_mean_size": 432.9}}}, {"quantity": "the ballistic conductance per area along [001], in 1/(fΩ m²)", "methods_and_checks": ["Plane-wave DFT in VASP, for perfect, free-standing cuts through the crystal, relaxed in r²SCAN in their shortest repeat, and scaled to each other method's lattice. PBEsol+SOC has spin–orbit coupling. Sizes are nominal. The ballistic conductance counts the open channels at 300 K, and isn't a resistivity. It hasn't been checked against measurements."], "members": [{"member": "0.44 nm, of Ru6Si4", "note": "It has moments in r²SCAN, unlike the bulk in these runs. r²SCAN tends to overestimate a metal's moments, so they may be too large or spurious. The methods differ by over half on the largest moment, which is part of their spread. In r²SCAN a start from larger moments didn't settle or gave no result.", "r²SCAN": 0.472, "PBEsol": 0.497, "RPBE": 0.445, "PBEsol+SOC": 0.495}, {"member": "0.70 nm, of Ru10Si6", "note": "It has moments in r²SCAN, unlike the bulk in these runs. r²SCAN tends to overestimate a metal's moments, so they may be too large or spurious. The methods differ by over half on the largest moment, which is part of their spread.", "r²SCAN": 0.318, "PBEsol": 0.363, "RPBE": 0.352, "PBEsol+SOC": 0.335}], "agreement": {"margin": 0.02, "all methods": {"on_each_member's_sign": {"agree": 2, "disagree": 0}, "on_each_pair's_order": {"agree": 1, "disagree": 0}}, "PBEsol against r²SCAN": {"on_each_member's_sign": {"agree": 2, "disagree": 0}, "on_each_pair's_order": {"agree": 1, "disagree": 0}, "mean_difference": 0.035, "mean_absolute_difference_as_percent_of_the_mean_size": 8.9, "mean_absolute_difference_in_changes_between_members_as_percent_of_their_mean_size": 13.0}, "RPBE against r²SCAN": {"on_each_member's_sign": {"agree": 2, "disagree": 0}, "on_each_pair's_order": {"agree": 1, "disagree": 0}, "mean_difference": 0.0035, "mean_absolute_difference_as_percent_of_the_mean_size": 7.7, "mean_absolute_difference_in_changes_between_members_as_percent_of_their_mean_size": 39.6}, "PBEsol+SOC against r²SCAN": {"on_each_member's_sign": {"agree": 2, "disagree": 0}, "on_each_pair's_order": {"agree": 1, "disagree": 0}, "mean_difference": 0.02, "mean_absolute_difference_as_percent_of_the_mean_size": 5.1, "mean_absolute_difference_in_changes_between_members_as_percent_of_their_mean_size": 3.9}}}, {"quantity": "the excess energy over the bulk and any surplus element, for the nominal surface, as a mean of both faces, in J/m²", "methods_and_checks": ["Plane-wave DFT in VASP, for perfect, free-standing cuts through the crystal, relaxed in r²SCAN in their shortest repeat, and scaled to each other method's lattice. PBEsol+SOC has spin–orbit coupling. Sizes are nominal. The ballistic conductance counts the open channels at 300 K, and isn't a resistivity. It hasn't been checked against measurements."], "members": [{"member": "0.44 nm, of Ru6Si4", "note": "It has moments in r²SCAN, unlike the bulk in these runs. r²SCAN tends to overestimate a metal's moments, so they may be too large or spurious. The methods differ by over half on the largest moment, which is part of their spread. In r²SCAN a start from larger moments didn't settle or gave no result.", "r²SCAN": 2.01, "PBEsol": 2.22, "RPBE": 1.69}, {"member": "0.70 nm, of Ru10Si6", "note": "It has moments in r²SCAN, unlike the bulk in these runs. r²SCAN tends to overestimate a metal's moments, so they may be too large or spurious. The methods differ by over half on the largest moment, which is part of their spread.", "r²SCAN": 2.01, "PBEsol": 2.19, "RPBE": 1.69}], "agreement": {"margin": 0.03, "all methods": {"on_each_member's_sign": {"agree": 2, "disagree": 0}, "on_each_pair's_order": {"agree": 0, "disagree": 0, "too_close_to_tell": 1}}, "PBEsol against r²SCAN": {"on_each_member's_sign": {"agree": 2, "disagree": 0}, "on_each_pair's_order": {"agree": 0, "disagree": 0, "too_close_to_tell": 1}, "mean_difference": 0.195, "mean_absolute_difference_as_percent_of_the_mean_size": 9.7, "mean_absolute_difference_in_changes_between_members_as_percent_of_their_mean_size": null}, "RPBE against r²SCAN": {"on_each_member's_sign": {"agree": 2, "disagree": 0}, "on_each_pair's_order": {"agree": 0, "disagree": 0, "too_close_to_tell": 1}, "mean_difference": -0.32, "mean_absolute_difference_as_percent_of_the_mean_size": 15.9, "mean_absolute_difference_in_changes_between_members_as_percent_of_their_mean_size": null}}}]}